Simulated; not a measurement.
{"formula": "RbSr2NbO5", "space_group": "Immm", "property": "band gap", "method": {"name": "HSE06, without phonons or spin–orbit coupling, but for the values that name the coupling", "program": "dft"}, "notes": ["HSE06's band edges were sought on its k-mesh, at points where the ground state's bands lie at or near their edges, and where its own levels pointed to a narrower gap. So a place that symmetry doesn't fix is usually taken from those bands, and is only rough.", "Coordinates of k are in the reciprocal axes of the conventional cell."], "structure": {"cell": {"a": 4.03, "b": 6.279, "c": 11.45}, "sites": [["Rb", "2a", 0, 0, 0], ["Sr", "4j", 0.5, 0, 0.277], ["Nb", "2c", 0.5, 0.5, 0], ["O", "2d", 0.5, 0, 0.5], ["O", "8l", 0, 0.214, 0.3708]], "relaxed_in": "r²SCAN", "starting_structure": "a guess, made by putting other elements into another crystal's structure, and relaxing or resizing it with learned potentials"}, "values": {"band_gap_eV": 4.33, "gap_type": "indirect", "valence_top_at": "near k = (0.2, 0, 1)", "conduction_bottom_at": "Γ", "least_direct_gap_eV": 4.39, "least_direct_gap_at": "Γ", "band_gap_with_spin_orbit_eV": 4.31}, "ground_state": {"method": "r²SCAN", "program": "dft", "energy_above_hull_meV_per_atom": 6, "band_gap_eV": 3.3, "magnetic_order": "none"}, "notes_on_the_results": {"notes": ["The gap with spin–orbit coupling is HSE06's, less the 0.02 eV that the coupling takes from the gap in r²SCAN on this structure."], "on_the_method": {"known_error": "In our tests on 35 oxides of early transition metals to which it gave over 4 eV, HSE06's gap was always wider than the measured one, mostly an edge of absorption, by 1.0 eV on average."}}, "run_times": {"this_property": ["HSE06 single point with band energies (9 atoms, 45 k-points, bands at 5 k-points): 16 s on 16 vCPUs (Intel Xeon).", "r²SCAN+SOC single point with band energies (9 atoms, 72 k-points, with a search for the band edges over many further k-points): 17 s on 16 vCPUs (Intel Xeon).", "Together these used 8.8 vCPU-minutes.", "Of these, the runs added for a study of the band edges with spin–orbit coupling (methods run: r²SCAN+SOC) used 4.5 vCPU-minutes.", "A calculation may also rest on runs that weren't added for it."]}}